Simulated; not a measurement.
{"formula": "CuNiMn4Se8", "space_group": "F-43m", "property": "magnetocrystalline anisotropy and orbital moments", "method": {"name": "r²SCAN with spin–orbit coupling, by second variation with a local stand-in for r²SCAN's exchange–correlation kernel in the spins' response", "program": "dft", "known_error": "We haven't tested its orbital moments against measurements."}, "notes": ["Orbital moments are means over a site's atoms, within atomic spheres, in second variation, and positive where parallel to the atom's spin.", "The finest k-mesh has 125 points, with 158 empty bands and a smearing of 0.1 eV.", "An element's sites are numbered as they come in the structure.", "The remaining notes are on the crystal's structure and ground state.", "Without a U, r²SCAN can turn an insulating sulfide or selenide with moments into a metal, as r²SCAN did GaV₄S₈ in our tests, though most such metals had no gap in HSE06 either.", "r²SCAN can give a metal moments that are too large, or that the real one lacks, and can choose the wrong order."], "structure": {"cell": {"a": 10.426}, "sites": [["Cu", "4a", 0, 0, 0], ["Ni", "4c", 0.25, 0.25, 0.25], ["Mn", "16e", 0.6252, 0.6252, 0.6252], ["Se", "16e", 0.3796, 0.3796, 0.3796], ["Se", "16e", 0.8689, 0.8689, 0.8689]], "relaxed_in": "r²SCAN", "starting_structure": "a guess, made by putting other elements into another crystal's structure, and relaxing or resizing it with learned potentials"}, "values": {"anisotropy_constant_MJ_per_m3": null, "spin_magnetisation_T": 0.54, "orbital_moments_μB": {"spins along a": {"Cu": 0.01, "Ni": 0.087, "Mn": 0.017, "Se1": 0.008, "Se2": 0.01}}}, "ground_state": {"method": "r²SCAN", "program": "dft", "energy_above_hull_meV_per_atom": 10, "magnetic_order": "ferrimagnetic"}, "notes_on_the_results": {"notes": ["In the calculated order, spins are parallel out to 3.69 Å, and opposed in all of the Mn–Ni pairs at 4.32 Å. The real crystal's pattern can be another.", "Spin–orbit coupling is added to the collinear state by second variation. In r²SCAN the spin moments within atomic spheres are Cu −0.18, Ni −1.08, Mn 3.77, Se1 −0.15, Se2 −0.13 μB.", "The crystal and its order are cubic, so to second order in the coupling no direction is favoured. The fourth-order constant that is left isn't calculated. In a metal it is usually some hundredths of a MJ/m³, but can be much more where an atom has a large orbital moment."]}, "run_times": {"this_property": ["r²SCAN single point with force-theorem magnetic anisotropy (14 atoms, 5×5×5 k-mesh, spin-polarised): 2.4 min on 4 vCPUs (AMD EPYC)."]}}